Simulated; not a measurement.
{"material": "Imma MgB₇(010) on R3m BaTiO₃(11-20)", "family": "junctions of semiconductors and insulators", "design": {"substrate": "BaTiO3 R3m", "film": "MgB7", "fit": 1}, "method": "One abrupt interface between two stoichiometric slabs in vacuum, at 0 K, with the film strained to the substrate. Indices are on the axes of each space group's standard setting. Each crystal was relaxed beforehand in r²SCAN+rVV10 in VASP. The learned potential PET-MAD ranked its faces and endings, and with D3 chose the arrangement, and but for magnetic metals and some other magnets set the film's thinning and inner displacements and each slab's far face, which DFT holds as they are. r²SCAN+rVV10 in our DFT code (PAW, 480 eV, dipole correction) relaxed up to 6 Å on each side of the interface, and the same atoms of each slab alone, for up to three pairs of endings. The values are those of the pair with the highest work of separation less the cost of its two cuts, which is the potential's less what the bare slabs gain in DFT. Band edges are those of the unstrained bulk crystals in HSE06, plus any spin–orbit shift from r²SCAN in VASP, lined up by the atoms' potentials in each slab's middle, and followed to the interface along any field there.", "check_against_measurements": {"summary": "The valence offsets were compared with published measurements on 103 pairs, whatever face was measured, and the conduction offsets on 40, many of them derived from measured gaps. They were 0.91 and 0.93 eV off (root mean square). Half of the valence offsets were within 0.38 eV, but 19 missed by over 1 eV, and the worst by 3.9 eV. Sorted afterwards, those with a face that is said to be made neutral by a partly filled plane, or with a warning of a field, did no better than predicting no change, and those with a gap of over 6 eV were about 1.2 eV off. The work and the dipole are unchecked. About a fifth of the library was added after this comparison: most of its magnets, ordered alloys and semimetals, every crystal of over 24 atoms, and those with Pr, Nd or a noble gas.", "properties": {"valence offset": {"bar": "missed, with a mean error in a change of 0.92 eV, against a bar of 0.35 and 1.76 for predicting no change", "least_change_taken_as_resolved": "0.95 eV"}, "conduction offset": {"bar": "missed, with a mean error in a change of 0.70 eV, against a bar of 0.35 and 1.42 for predicting no change", "least_change_taken_as_resolved": "0.95 eV"}}}, "known_limit": "Our DFT code often warns that a k-mesh, which is shifted off Γ, lacks the crystal's symmetry. For 107 bulk crystals with that warning, the HSE06 gaps were within 0.1 eV of VASP's. Its effect on the slabs is untested.", "warnings": ["Only those faces of MgB₇ that have small cells were tried, so it may have one of lower energy.", "Nothing tests how far the two crystals would react in time, or whether this interface could be grown. Other faces, endings or oxygen contents can give very different values."], "caution": "Some of these results are doubtful; see the notes after them.", "substrate": {"formula": "BaTiO3", "space_group": "R3m", "lattice_lengths_A": [5.654, 5.654, 6.944], "face": "(11-20)", "cells_in_the_ending": 1, "outer_planes_before_relaxing": "O, BaTiO at 1.4 Å, O₂ at 2.8 Å (the cut goes through a plane of O₂, and leaves it partly filled, with O)", "on_the_relaxed_bare_face": "each element's outermost atom lies at a depth of 0.0 Å for O, 1.0 Å for Ba and 1.2 Å for Ti", "hse06_gap_eV": 3.67, "r2scan_rvv10_gap_without_spin_orbit_coupling_eV": 2.6, "spin_orbit_coupling_included": true, "bare_ionisation_energy_eV": 7.01, "bare_electron_affinity_eV": 3.35}, "film": {"formula": "MgB7", "space_group": "Imma", "lattice_lengths_A": [5.954, 10.416, 8.092], "face": "(010)", "cells_in_the_ending": 1, "outer_planes_before_relaxing": "Mg₂, B₄ at 1.0 Å, B₁₀ at 1.8 Å (the cut goes through a plane of Mg₄, and leaves it partly filled, with Mg₂)", "on_the_relaxed_bare_face": "each element's outermost atom lies at a depth of 0.0 Å for Mg and 1.4 Å for B", "note": "The lattice lengths are the unstrained crystal's, and the bare levels the strained film's.", "hse06_gap_eV": 2.15, "r2scan_rvv10_gap_without_spin_orbit_coupling_eV": 1.67, "spin_orbit_coupling_included": false, "bare_ionisation_energy_eV": 4.4, "bare_electron_affinity_eV": 2.25}, "fit": "1 cell of MgB₇(010) on 2 of BaTiO₃(11-20), with [100] along [1-102], in 45.3 Å² and 198 atoms; the film is strained by −1.1% and −4.9% in the plane and +0.8% along its normal", "values": {"valence_offset_eV": 2.67, "conduction_offset_eV": 1.16, "work_of_separation_J_per_m2": 2.47, "shortest_distance_across_A": 1.45, "interface_dipole_eV": 0.06, "alignment": "staggered (type II), with the lower conduction edge in BaTiO₃ and the higher valence edge in MgB₇"}, "standard_errors": {}, "definitions": {"valence_offset_eV": "The film's valence edge less the substrate's.", "conduction_offset_eV": "The film's conduction edge less the substrate's.", "work_of_separation_J_per_m2": "The energy to part the interface into two relaxed slabs, with the film still strained.", "shortest_distance_across_A": "The shortest distance between an atom of the substrate and one of the film.", "interface_dipole_eV": "How far joining raises the film's levels against the substrate's, from where a common vacuum level puts them."}, "search": ["the learned potential PET-MAD, with D3's dispersion, relaxed 32 placings, and has a work of separation of 2.55 J/m² for this one", "BaTiO₃ ends, before relaxing and in one cell of its face, in O, BaTiO at 1.4 Å, O₂ at 2.8 Å (the cut goes through a plane of O₂, and leaves it partly filled, with O)", "MgB₇ ends, before relaxing and in one cell of its face, in Mg₂, B₄ at 1.0 Å, B₁₀ at 1.8 Å (the cut goes through a plane of Mg₄, and leaves it partly filled, with Mg₂)"], "other_endings": [], "bonding": "shortest distance across 1.45 Å (B–O, the film's atom first); contacts within 1.17 times their covalent radii and 0.7 Å of both atoms' shortest: B–O 4.4 per nm² at 1.45–1.67 Å, Mg–O 8.8 per nm² at 1.94–2.12 Å, B–Ba 2.2 per nm² at 3.36 Å", "structure": {"cell_A": [[0.015, 5.664, 0.0], [-8.003, 0.0, 0.0], [0.0, 0.0, 56.0]], "symbols": "O Ba Ti O O O Ba Ti O O O Ba Ti O O O Ba Ti O O O Ba Ti O O O Ba Ti O O O Ba Ti O O O Ba Ti O O O Ba Ti O O O Ba Ti O O O Ba Ti O O O Ba Ti O O O Ba Ti O O O Ba Ti O O Mg Mg B B B B B B B B B B B B B B B B B B B B B B B B B B B B Mg Mg Mg Mg B B B B B B B B B B B B B B B B B B B B B B B B B B B B Mg Mg Mg Mg B B B B B B B B B B B B B B B B B B B B B B B B B B B B Mg Mg Mg Mg B B B B B B B B B B B B B B B B B B B B B B B B B B B B Mg Mg", "substrate_atoms": 70, "positions_from_the_learned_potential_A": [[-2.03, 4.23, 7.48], [-0.0, 5.64, 8.51], [-2.0, 3.03, 8.74], [-0.04, 2.67, 8.66], [-2.03, 4.16, 10.15], [-2.04, 1.24, 10.0], [0.0, 2.82, 11.51], [-1.94, 0.08, 11.45], [-0.06, 5.61, 11.46], [-2.04, 1.34, 12.88], [-2.03, 4.17, 12.91], [0.01, 5.66, 14.31], [-1.95, 2.89, 14.31], [-0.06, 2.77, 14.31], [-2.03, 4.17, 15.7], [-2.04, 1.34, 15.74], [0.0, 2.83, 17.13], [-1.96, 0.05, 17.13], [-0.05, 5.6, 17.13], [-2.04, 1.34, 18.53], [-2.03, 4.17, 18.56], [0.01, 5.66, 19.96], [-1.95, 2.89, 19.96], [-0.06, 2.77, 19.96], [-2.01, 4.21, 21.41], [-2.02, 1.37, 21.46], [-0.01, 2.78, 22.75], [-2.0, 5.64, 22.75], [0.0, 5.61, 22.86], [-2.0, 1.3, 24.33], [-1.99, 4.18, 24.24], [-0.03, 5.51, 25.8], [-2.06, 2.79, 25.43], [-7.99, 2.68, 25.71], [-1.95, 3.94, 27.06], [-6.03, 4.23, 7.48], [-4.01, 5.64, 8.51], [-6.0, 3.03, 8.74], [-4.04, 2.67, 8.66], [-6.03, 4.16, 10.15], [-6.05, 1.24, 10.0], [-4.0, 2.82, 11.51], [-5.95, 0.08, 11.45], [-4.06, 5.61, 11.46], [-6.04, 1.34, 12.88], [-6.03, 4.17, 12.91], [-3.99, 5.66, 14.31], [-5.96, 2.89, 14.31], [-4.06, 2.77, 14.31], [-6.03, 4.17, 15.7], [-6.04, 1.34, 15.74], [-4.0, 2.83, 17.13], [-5.96, 0.05, 17.13], [-4.05, 5.6, 17.13], [-6.04, 1.34, 18.53], [-6.03, 4.17, 18.56], [-3.99, 5.66, 19.96], [-5.96, 2.89, 19.96], [-4.06, 2.77, 19.96], [-6.02, 4.21, 21.41], [-6.02, 1.37, 21.47], [-4.01, 2.79, 22.72], [-6.02, 5.65, 22.76], [-4.0, 5.61, 22.87], [-6.01, 1.29, 24.38], [-6.04, 4.17, 24.25], [-3.98, 5.66, 25.66], [-6.01, 2.83, 25.46], [-4.0, 2.74, 25.66], [-5.8, 3.99, 27.04], [-0.55, 5.53, 48.52], [-5.22, 1.17, 48.03], [-6.14, 4.02, 47.53], [-2.62, 1.16, 47.57], [-1.37, 4.0, 47.07], [-7.39, 1.2, 47.21], [-7.72, 4.01, 46.81], [-1.03, 1.21, 46.77], [-6.71, 5.42, 46.68], [-2.05, 2.59, 46.68], [-6.72, 2.61, 46.68], [-2.04, 5.44, 46.67], [-5.05, 4.9, 46.48], [-3.69, 2.08, 46.47], [-5.05, 3.11, 46.49], [-3.69, 0.27, 46.46], [-7.69, 3.12, 45.19], [-1.08, 0.28, 45.19], [-7.68, 4.91, 45.19], [-1.08, 2.08, 45.19], [-6.03, 2.61, 45.02], [-2.73, 5.43, 45.01], [-6.02, 5.43, 45.02], [-2.74, 2.59, 45.02], [-4.97, 4.01, 44.97], [-3.79, 1.18, 44.95], [-3.3, 4.01, 44.32], [-5.47, 1.18, 44.33], [-6.59, 4.01, 44.11], [-2.18, 1.18, 44.1], [-4.39, 2.6, 43.24], [-4.38, 5.43, 43.24], [-1.3, 4.02, 43.23], [-7.48, 1.17, 43.24], [-2.2, 1.19, 42.36], [-6.58, 4.0, 42.36], [-5.47, 1.19, 42.1], [-3.3, 4.01, 42.09], [-3.8, 1.18, 41.48], [-4.98, 4.01, 41.48], [-2.74, 2.59, 41.42], [-6.02, 5.42, 41.43], [-2.74, 5.44, 41.43], [-6.04, 2.6, 41.42], [-1.08, 2.08, 41.28], [-7.69, 4.91, 41.28], [-1.09, 0.29, 41.29], [-7.7, 3.11, 41.28], [-3.7, 0.28, 39.95], [-5.08, 3.12, 39.94], [-3.7, 2.08, 39.94], [-5.08, 4.91, 39.94], [-2.03, 5.43, 39.8], [-6.75, 2.6, 39.8], [-2.03, 2.59, 39.79], [-6.73, 5.42, 39.81], [-0.98, 1.18, 39.75], [-7.8, 4.01, 39.75], [-7.31, 1.17, 39.13], [-1.46, 4.02, 39.13], [-2.59, 1.17, 38.87], [-6.19, 4.02, 38.87], [-0.38, 5.43, 37.99], [-0.38, 2.6, 37.99], [-5.3, 1.18, 37.98], [-3.47, 4.0, 37.99], [-6.19, 4.02, 37.11], [-2.59, 1.17, 37.11], [-1.46, 4.02, 36.85], [-7.31, 1.17, 36.84], [-7.8, 4.01, 36.23], [-0.98, 1.18, 36.23], [-6.73, 5.42, 36.17], [-2.03, 2.59, 36.18], [-6.75, 2.6, 36.18], [-2.03, 5.43, 36.17], [-5.08, 4.91, 36.03], [-3.7, 2.07, 36.04], [-5.08, 3.12, 36.04], [-3.7, 0.28, 36.03], [-7.7, 3.11, 34.7], [-1.09, 0.29, 34.69], [-7.69, 4.91, 34.69], [-1.08, 2.08, 34.7], [-6.04, 2.6, 34.55], [-2.74, 5.44, 34.55], [-6.02, 5.42, 34.55], [-2.74, 2.59, 34.56], [-4.98, 4.01, 34.5], [-3.8, 1.18, 34.5], [-3.31, 4.01, 33.88], [-5.47, 1.19, 33.88], [-6.58, 4.0, 33.62], [-2.2, 1.19, 33.62], [-4.39, 2.6, 32.74], [-4.38, 5.43, 32.74], [-1.3, 4.02, 32.74], [-7.48, 1.17, 32.74], [-2.18, 1.18, 31.88], [-6.6, 4.01, 31.87], [-5.48, 1.18, 31.66], [-3.29, 4.01, 31.65], [-3.8, 1.17, 31.01], [-4.97, 4.02, 31.02], [-2.73, 2.59, 30.98], [-6.02, 5.43, 30.95], [-2.73, 5.44, 30.94], [-6.03, 2.59, 30.96], [-1.08, 2.08, 30.8], [-7.69, 4.91, 30.75], [-1.09, 0.28, 30.78], [-7.69, 3.12, 30.75], [-3.7, 0.29, 29.45], [-5.06, 3.11, 29.55], [-3.69, 2.06, 29.54], [-5.04, 4.92, 29.52], [-2.04, 5.47, 29.3], [-6.72, 2.61, 29.31], [-2.03, 2.6, 29.37], [-6.71, 5.43, 29.31], [-1.03, 1.17, 29.23], [-7.77, 4.05, 29.18], [-7.37, 1.17, 28.88], [-1.5, 4.07, 28.64], [-2.57, 1.21, 28.38], [-6.12, 4.03, 28.46], [-0.41, 2.57, 27.6], [-3.76, 3.2, 27.66]], "relaxed_positions_A": [[-2.03, 4.23, 7.48], [-0.0, 5.64, 8.51], [-2.0, 3.03, 8.74], [-0.04, 2.67, 8.66], [-2.03, 4.16, 10.15], [-2.04, 1.24, 10.0], [0.0, 2.82, 11.51], [-1.94, 0.08, 11.45], [-0.06, 5.61, 11.46], [-2.04, 1.34, 12.88], [-2.03, 4.17, 12.91], [0.01, 5.66, 14.31], [-1.95, 2.89, 14.31], [-0.06, 2.77, 14.31], [-2.03, 4.17, 15.7], [-2.04, 1.34, 15.74], [0.0, 2.83, 17.13], [-1.96, 0.05, 17.13], [-0.05, 5.6, 17.13], [-2.04, 1.34, 18.53], [-2.03, 4.17, 18.56], [0.01, 5.66, 19.96], [-1.95, 2.89, 19.96], [-0.06, 2.77, 19.96], [-2.01, 4.21, 21.4], [-2.03, 1.38, 21.45], [-0.01, 2.79, 22.73], [-1.99, 5.65, 22.74], [0.0, 5.62, 22.87], [-2.0, 1.32, 24.33], [-1.98, 4.19, 24.24], [-0.05, 5.52, 25.77], [-2.06, 2.8, 25.44], [-7.97, 2.66, 25.76], [-1.93, 3.97, 27.07], [-6.03, 4.23, 7.48], [-4.01, 5.64, 8.51], [-6.0, 3.03, 8.74], [-4.04, 2.67, 8.66], [-6.03, 4.16, 10.15], [-6.05, 1.24, 10.0], [-4.0, 2.82, 11.51], [-5.95, 0.08, 11.45], [-4.06, 5.61, 11.46], [-6.04, 1.34, 12.88], [-6.03, 4.17, 12.91], [-3.99, 5.66, 14.31], [-5.96, 2.89, 14.31], [-4.06, 2.77, 14.31], [-6.03, 4.17, 15.7], [-6.04, 1.34, 15.74], [-4.0, 2.83, 17.13], [-5.96, 0.05, 17.13], [-4.05, 5.6, 17.13], [-6.04, 1.34, 18.53], [-6.03, 4.17, 18.56], [-3.99, 5.66, 19.96], [-5.96, 2.89, 19.96], [-4.06, 2.77, 19.96], [-6.01, 4.22, 21.4], [-6.02, 1.39, 21.47], [-4.01, 2.8, 22.7], [-6.01, 5.66, 22.74], [-4.01, 5.61, 22.87], [-6.0, 1.32, 24.4], [-6.04, 4.18, 24.25], [-3.97, 5.68, 25.63], [-6.01, 2.85, 25.45], [-4.01, 2.78, 25.69], [-5.81, 3.99, 27.08], [-0.55, 5.53, 48.6], [-5.22, 1.17, 48.11], [-6.14, 4.02, 47.61], [-2.62, 1.17, 47.65], [-1.37, 4.0, 47.16], [-7.39, 1.2, 47.29], [-7.72, 4.01, 46.89], [-1.03, 1.21, 46.85], [-6.71, 5.42, 46.76], [-2.05, 2.59, 46.76], [-6.72, 2.61, 46.76], [-2.04, 5.44, 46.75], [-5.05, 4.91, 46.56], [-3.69, 2.08, 46.55], [-5.05, 3.12, 46.57], [-3.69, 0.27, 46.54], [-7.69, 3.12, 45.28], [-1.08, 0.28, 45.27], [-7.68, 4.91, 45.27], [-1.08, 2.08, 45.27], [-6.03, 2.61, 45.1], [-2.73, 5.43, 45.09], [-6.02, 5.43, 45.1], [-2.74, 2.59, 45.1], [-4.97, 4.02, 45.05], [-3.79, 1.18, 45.03], [-3.3, 4.01, 44.4], [-5.47, 1.18, 44.41], [-6.59, 4.01, 44.19], [-2.18, 1.18, 44.18], [-4.39, 2.6, 43.32], [-4.38, 5.43, 43.32], [-1.3, 4.02, 43.31], [-7.48, 1.17, 43.32], [-2.2, 1.19, 42.44], [-6.58, 4.0, 42.44], [-5.47, 1.19, 42.18], [-3.3, 4.01, 42.17], [-3.8, 1.18, 41.56], [-4.98, 4.01, 41.56], [-2.74, 2.59, 41.5], [-6.02, 5.42, 41.51], [-2.74, 5.44, 41.51], [-6.04, 2.6, 41.5], [-1.08, 2.08, 41.36], [-7.69, 4.91, 41.37], [-1.09, 0.29, 41.37], [-7.7, 3.12, 41.36], [-3.7, 0.28, 40.03], [-5.08, 3.12, 40.02], [-3.7, 2.08, 40.02], [-5.08, 4.91, 40.03], [-2.03, 5.44, 39.88], [-6.75, 2.61, 39.88], [-2.03, 2.59, 39.88], [-6.73, 5.43, 39.89], [-0.98, 1.18, 39.83], [-7.8, 4.02, 39.83], [-7.31, 1.18, 39.21], [-1.46, 4.02, 39.21], [-2.59, 1.17, 38.95], [-6.19, 4.02, 38.95], [-0.38, 5.43, 38.07], [-0.38, 2.6, 38.07], [-5.3, 1.19, 38.07], [-3.47, 4.0, 38.07], [-6.19, 4.02, 37.19], [-2.59, 1.17, 37.19], [-1.46, 4.02, 36.93], [-7.31, 1.18, 36.93], [-7.8, 4.02, 36.31], [-0.98, 1.18, 36.31], [-6.73, 5.42, 36.25], [-2.03, 2.59, 36.26], [-6.75, 2.6, 36.26], [-2.03, 5.43, 36.25], [-5.08, 4.91, 36.11], [-3.7, 2.08, 36.12], [-5.08, 3.12, 36.12], [-3.7, 0.28, 36.11], [-7.7, 3.12, 34.78], [-1.09, 0.29, 34.77], [-7.69, 4.91, 34.77], [-1.08, 2.08, 34.78], [-6.04, 2.6, 34.63], [-2.74, 5.44, 34.63], [-6.02, 5.42, 34.63], [-2.74, 2.59, 34.64], [-4.98, 4.01, 34.58], [-3.8, 1.18, 34.58], [-3.31, 4.01, 33.96], [-5.47, 1.19, 33.96], [-6.58, 4.0, 33.7], [-2.2, 1.19, 33.7], [-4.39, 2.6, 32.82], [-4.38, 5.43, 32.82], [-1.3, 4.02, 32.82], [-7.48, 1.17, 32.82], [-2.16, 1.18, 31.93], [-6.62, 4.01, 31.92], [-5.47, 1.18, 31.7], [-3.31, 4.02, 31.71], [-3.79, 1.18, 31.07], [-4.99, 4.02, 31.09], [-2.73, 2.6, 31.03], [-6.02, 5.43, 31.01], [-2.73, 5.43, 31.0], [-6.03, 2.59, 31.01], [-1.07, 2.09, 30.84], [-7.69, 4.91, 30.8], [-1.09, 0.28, 30.82], [-7.7, 3.12, 30.8], [-3.7, 0.28, 29.53], [-5.06, 3.12, 29.6], [-3.69, 2.06, 29.59], [-5.04, 4.92, 29.58], [-2.04, 5.45, 29.37], [-6.71, 2.63, 29.35], [-2.04, 2.62, 29.42], [-6.7, 5.42, 29.37], [-1.04, 1.16, 29.27], [-7.77, 4.05, 29.23], [-7.36, 1.17, 28.96], [-1.49, 4.07, 28.68], [-2.58, 1.21, 28.44], [-6.11, 4.03, 28.49], [-0.45, 2.56, 27.64], [-3.74, 3.25, 27.69]], "largest_force_eV_per_A": 0.058}, "notes_on_the_results": {"warnings": ["The slab of BaTiO₃ carries a field, by which its levels are put 0.18 eV lower at the interface than in its middle. The values are less sure for that.", "BaTiO₃'s bare levels, and so the dipole, are those of its partly filled plane, and may be far from a real surface's. So may the line-up, where the crystals hardly bond.", "Alone, the slab of MgB₇ has states deep in its gap, as a face that isn't fully reconstructed does. Its bare levels, the dipole and the work may therefore be far from a real surface's, and so may the line-up where the crystals hardly bond.", "The joined cell has next to no gap in r²SCAN, so the offsets depend on how the states there are filled."]}, "run_times": ["structure search with the learned potential PET-MAD and D3 (198 atoms): 632 s on 16 vCPUs (AMD EPYC).", "r²SCAN+rVV10 potentials and edges of a bulk crystal in our DFT code, 2 runs (5 to 32 atoms): 8 to 11 s each on 16 vCPUs (Intel Xeon).", "HSE06 band edges of a bulk crystal in our DFT code, 2 runs (5 to 32 atoms): 6 to 22 s each on 16 vCPUs (AMD EPYC, Intel Xeon).", "r²SCAN+rVV10 relaxation of a slab in our DFT code, 3 runs (70 to 198 atoms): 88 to 485 s each on 16 vCPUs (Intel Xeon).", "r²SCAN+rVV10 single point of a slab in our DFT code, 3 runs (70 to 198 atoms): 54 to 600 s each on 16 vCPUs (Intel Xeon)."]}